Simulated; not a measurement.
{"series": "Whole layers on fcc Co(100)", "what_changes": "the metal", "about": "These values are gathered from the members' own records, and the series may have further members that aren't given here. A pair of members is compared in the methods that have both. The methods disagree on it if two put it in opposite orders, each by more than any stated margin, and it's otherwise too close to tell if one is within that margin. Signs are counted likewise. A percentage is null where the mean size is within the margin. Agreement between methods doesn't show that they're right.", "quantities": [{"quantity": "layer 1's energy per atom over the bulk metal, in eV", "methods_and_checks": ["Slab DFT in our DFT code, on pseudomorphic layers in the face's smallest cell, whose stacking r²SCAN+rVV10 chose and each method relaxed (VASP's values are single points). A negative first layer wets. This method missed our own mark against measurements. In r²SCAN+rVV10 the first layer's sign gave the observed growth in 29 of 35 pairs, and wrongly said 'wets' in 1 and 'does not wet' in 5, while guessing that metals alone are wetted gets 29. Most of the latter misses are cobalt's. Real growth needn't be in equilibrium, and no nitride or carbide was among those pairs. On twelve of their own faces, metals' layers, which should be zero, were within 0.04 eV of it (about 1% of their cohesive energies). The smallest cell can hold a layer that isn't stable. "], "members": [{"member": "Cu", "r²SCAN+rVV10": -0.08, "PBEsol": -0.24, "rev-vdW-DF2": -0.23, "RPBE": -0.2}, {"member": "Fe", "note": "Its own record lists doubts.", "r²SCAN+rVV10": 0.05, "PBEsol": 0.06, "rev-vdW-DF2": 0.05, "RPBE": 0.03}, {"member": "Ni", "note": "Its own record lists doubts.", "r²SCAN+rVV10": 0.04, "PBEsol": -0.16, "rev-vdW-DF2": -0.15, "RPBE": -0.13}, {"member": "Ru", "r²SCAN+rVV10": 0.66, "PBEsol": 0.49, "rev-vdW-DF2": 0.49, "RPBE": 0.49}, {"member": "V", "note": "Its own record lists doubts.", "r²SCAN+rVV10": 0.3, "PBEsol": 0.04, "rev-vdW-DF2": 0.09, "RPBE": 0.2}], "agreement": {"margin": 0.04, "PBEsol against r²SCAN+rVV10": {"on_each_member's_sign": {"agree": 3, "disagree": 0, "too_close_to_tell": 2}, "on_each_pair's_order": {"agree": 8, "disagree": 0, "too_close_to_tell": 2}, "mean_difference": -0.156, "mean_absolute_difference_as_percent_of_the_mean_size": 70.8, "mean_absolute_difference_in_changes_between_members_as_percent_of_their_mean_size": 33.3}, "rev-vdW-DF2 against r²SCAN+rVV10": {"on_each_member's_sign": {"agree": 4, "disagree": 0, "too_close_to_tell": 1}, "on_each_pair's_order": {"agree": 8, "disagree": 0, "too_close_to_tell": 2}, "mean_difference": -0.144, "mean_absolute_difference_as_percent_of_the_mean_size": 63.7, "mean_absolute_difference_in_changes_between_members_as_percent_of_their_mean_size": 26.4}, "RPBE against r²SCAN+rVV10": {"on_each_member's_sign": {"agree": 3, "disagree": 0, "too_close_to_tell": 2}, "on_each_pair's_order": {"agree": 9, "disagree": 0, "too_close_to_tell": 1}, "mean_difference": -0.116, "mean_absolute_difference_as_percent_of_the_mean_size": 51.3, "mean_absolute_difference_in_changes_between_members_as_percent_of_their_mean_size": 21.3}}}, {"quantity": "layer 2's energy per atom over the bulk metal, in eV", "methods_and_checks": ["Slab DFT in our DFT code, on pseudomorphic layers in the face's smallest cell, whose stacking r²SCAN+rVV10 chose and each method relaxed (VASP's values are single points). A negative first layer wets. This method missed our own mark against measurements. In r²SCAN+rVV10 the first layer's sign gave the observed growth in 29 of 35 pairs, and wrongly said 'wets' in 1 and 'does not wet' in 5, while guessing that metals alone are wetted gets 29. Most of the latter misses are cobalt's. Real growth needn't be in equilibrium, and no nitride or carbide was among those pairs. On twelve of their own faces, metals' layers, which should be zero, were within 0.04 eV of it (about 1% of their cohesive energies). The smallest cell can hold a layer that isn't stable. "], "members": [{"member": "Cu", "r²SCAN+rVV10": -0.01, "PBEsol": 0.01, "rev-vdW-DF2": 0.0, "RPBE": 0.01}, {"member": "Fe", "note": "Its own record lists doubts.", "r²SCAN+rVV10": 0.04, "PBEsol": 0.09, "rev-vdW-DF2": 0.07, "RPBE": 0.05}, {"member": "Ni", "note": "Its own record lists doubts.", "r²SCAN+rVV10": 0.06, "PBEsol": 0.03, "rev-vdW-DF2": 0.03, "RPBE": 0.03}, {"member": "Ru", "r²SCAN+rVV10": 0.62, "PBEsol": 0.65, "rev-vdW-DF2": 0.62, "RPBE": 0.52}, {"member": "V", "note": "Its own record lists doubts.", "r²SCAN+rVV10": -0.19, "PBEsol": -0.14, "rev-vdW-DF2": -0.15, "RPBE": -0.15}], "agreement": {"margin": 0.04, "PBEsol against r²SCAN+rVV10": {"on_each_member's_sign": {"agree": 2, "disagree": 0, "too_close_to_tell": 3}, "on_each_pair's_order": {"agree": 8, "disagree": 0, "too_close_to_tell": 2}, "mean_difference": 0.024, "mean_absolute_difference_as_percent_of_the_mean_size": 19.6, "mean_absolute_difference_in_changes_between_members_as_percent_of_their_mean_size": 11.2}, "rev-vdW-DF2 against r²SCAN+rVV10": {"on_each_member's_sign": {"agree": 2, "disagree": 0, "too_close_to_tell": 3}, "on_each_pair's_order": {"agree": 8, "disagree": 0, "too_close_to_tell": 2}, "mean_difference": 0.01, "mean_absolute_difference_as_percent_of_the_mean_size": 12.0, "mean_absolute_difference_in_changes_between_members_as_percent_of_their_mean_size": 10.1}, "RPBE against r²SCAN+rVV10": {"on_each_member's_sign": {"agree": 2, "disagree": 0, "too_close_to_tell": 3}, "on_each_pair's_order": {"agree": 7, "disagree": 0, "too_close_to_tell": 3}, "mean_difference": -0.012, "mean_absolute_difference_as_percent_of_the_mean_size": 21.7, "mean_absolute_difference_in_changes_between_members_as_percent_of_their_mean_size": 19.5}}}, {"quantity": "the first layer buried under the substrate's top one, over lying on it, in eV per atom", "methods_and_checks": ["Slab DFT in our DFT code, on pseudomorphic layers in the face's smallest cell, whose stacking r²SCAN+rVV10 chose and each method relaxed (VASP's values are single points). A negative first layer wets. This method missed our own mark against measurements. In r²SCAN+rVV10 the first layer's sign gave the observed growth in 29 of 35 pairs, and wrongly said 'wets' in 1 and 'does not wet' in 5, while guessing that metals alone are wetted gets 29. Most of the latter misses are cobalt's. Real growth needn't be in equilibrium, and no nitride or carbide was among those pairs. On twelve of their own faces, metals' layers, which should be zero, were within 0.04 eV of it (about 1% of their cohesive energies). The smallest cell can hold a layer that isn't stable. "], "members": [{"member": "Cu", "r²SCAN+rVV10": 0.49, "PBEsol": 0.62, "rev-vdW-DF2": 0.6, "RPBE": 0.58}, {"member": "Fe", "note": "Its own record lists doubts.", "r²SCAN+rVV10": 0.01, "PBEsol": 0.03, "rev-vdW-DF2": 0.02, "RPBE": 0.01}, {"member": "Ni", "note": "Its own record lists doubts.", "r²SCAN+rVV10": 0.04, "PBEsol": 0.18, "rev-vdW-DF2": 0.17, "RPBE": 0.17}, {"member": "Ru", "r²SCAN+rVV10": 0.03, "PBEsol": 0.19, "rev-vdW-DF2": 0.18, "RPBE": 0.13}, {"member": "V", "note": "Its own record lists doubts.", "r²SCAN+rVV10": -0.26, "PBEsol": -0.23, "rev-vdW-DF2": -0.27, "RPBE": -0.29}], "agreement": {"margin": 0.04, "PBEsol against r²SCAN+rVV10": {"on_each_member's_sign": {"agree": 2, "disagree": 0, "too_close_to_tell": 3}, "on_each_pair's_order": {"agree": 7, "disagree": 0, "too_close_to_tell": 3}, "mean_difference": 0.096, "mean_absolute_difference_as_percent_of_the_mean_size": 57.8, "mean_absolute_difference_in_changes_between_members_as_percent_of_their_mean_size": 25.5}, "rev-vdW-DF2 against r²SCAN+rVV10": {"on_each_member's_sign": {"agree": 2, "disagree": 0, "too_close_to_tell": 3}, "on_each_pair's_order": {"agree": 7, "disagree": 0, "too_close_to_tell": 3}, "mean_difference": 0.078, "mean_absolute_difference_as_percent_of_the_mean_size": 49.4, "mean_absolute_difference_in_changes_between_members_as_percent_of_their_mean_size": 28.8}, "RPBE against r²SCAN+rVV10": {"on_each_member's_sign": {"agree": 2, "disagree": 0, "too_close_to_tell": 3}, "on_each_pair's_order": {"agree": 7, "disagree": 0, "too_close_to_tell": 3}, "mean_difference": 0.058, "mean_absolute_difference_as_percent_of_the_mean_size": 42.2, "mean_absolute_difference_in_changes_between_members_as_percent_of_their_mean_size": 27.5}}}]}